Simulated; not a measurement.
{"material": "Fm-3m Rh(100) on Pm-3m PbTiO₃(100)", "family": "metals on semiconductors and insulators", "design": {"substrate": "PbTiO3 Pm-3m", "film": "Rh", "fit": 1}, "method": "One abrupt interface between two stoichiometric slabs in vacuum, at 0 K, with the film strained to the substrate. Each crystal was relaxed beforehand in r²SCAN+rVV10 in VASP. The learned potential PET-MAD ranked its faces and endings, and with D3 chose the arrangement, and but for a ferromagnet set the film's thinning and inner displacements and each slab's far face, which DFT holds as they are. r²SCAN+rVV10 in our DFT code (PAW, 480 eV, dipole correction) relaxed up to 6 Å on each side of the interface, and the same atoms of each slab alone, for up to three pairs of endings. The values are those of the pair with the highest work of separation less what its two cuts cost in the potential. Band edges are those of the unstrained bulk crystals in HSE06, plus any spin–orbit shift from r²SCAN in VASP, lined up by the atoms' potentials in each slab's middle, and followed to the interface along any field there.", "check_against_measurements": {"summary": "The barriers were compared with published measurements on 249 pairs, whatever face was measured and with a pair's two barriers related by its measured gap, and were 0.45 eV off for electrons and 0.53 for holes (root mean square), with the largest misses on wide gaps. Their differences between two substrates under one metal beat predicting none, though for electrons only narrowly without the gaps of over 5 eV, but those between two metals on one substrate didn't: they were 0.44 eV off against 0.38, though 70% of those measured at 0.2 eV or more had the right sign. The works were compared with those of 62 pairs, mostly from liquid drops on ceramics or glass and then raised by 28% (the median by which the solid metals' calculated surface energies exceed their liquids' measured surface tensions), and were 0.76 J/m² too high on average, most of all on nitrides, SiC and diamond, and their differences were worse than predicting none (1.04 against 0.54 J/m²). The dipole is unchecked. Where two metals' barriers were calculated to differ by 0.65 eV or more, the measured difference was typically a third of that, so a ranking of metals is the calculation's, and may not hold in real contacts. The 25 electron barriers that were calculated at 0.6 eV or less, with 1.5 eV or more for holes, were 0.5 eV too low on average. About a fifth of the library was added after this comparison: most of its magnets, ordered alloys and semimetals, every crystal of over 24 atoms, and those with Pr, Nd or a noble gas. Eleven electron barriers with those metals, seven of them Cr's, were then 0.77 eV off, or 0.43 without Cr on BN, which was 2.2 eV too low. Three more were stopped unfinished.", "properties": {"electron barrier": {"bar": "missed, with an error in a change of substrate of 0.63 eV, against a bar of 0.40 and 1.31 for predicting no change", "least_change_taken_as_resolved": "0.65 eV"}, "hole barrier": {"bar": "missed, with an error in a change of substrate of 0.80 eV, against a bar of 0.40 and 1.71 for predicting no change", "least_change_taken_as_resolved": "0.8 eV"}}, "failed": {"a barrier's change between two metals on one substrate": "an error of 0.44 eV, against a bar of 0.40 and 0.38 for predicting no change", "work of separation": "an error in a change of 1.04 J/m², against a bar of 0.45 and 0.54 for predicting no change"}}, "known_limit": "Against measurements of liquid metals on crystals with a gap, this method's works of separation did worse than predicting no change. They are those of ideal, clean faces, and can be many times the measured ones, above all on diamond, SiC and nitrides. Where a line on other endings gives only their values, their warnings weren't printed. Such an ending may have a field, charge in its bands, next to no gap or rearranged atoms, as about half of those in a test of junctions did.", "warnings": ["Nothing tests whether the two crystals would react, or whether this interface could be grown. Other faces, endings or oxygen contents can give very different values."], "substrate": {"formula": "PbTiO3", "space_group": "Pm-3m", "lattice_lengths_A": [3.93, 3.93, 3.93], "face": "(100)", "cells_in_the_ending": 1, "outer_planes_before_relaxing": "TiO₂, PbO at 2.0 Å", "hse06_gap_eV": 2.71, "spin_orbit_coupling_included": true, "bare_ionisation_energy_eV": 6.32, "bare_electron_affinity_eV": 3.61}, "film": {"formula": "Rh", "space_group": "Fm-3m", "lattice_lengths_A": [3.795, 3.795, 3.795], "face": "(100)", "cells_in_the_ending": 1, "outer_planes_before_relaxing": "Rh, Rh at 1.9 Å", "bare_work_function_eV": 5.18}, "fit": "2 cells of Rh(100) on 1 of PbTiO₃(100), with [010] along [010], in 15.4 Å² and 39 atoms; the film is strained by +3.6% and +3.6% in the plane and −3.1% along its normal", "values": {"electron_barrier_eV": 0.59, "hole_barrier_eV": 2.12, "work_of_separation_J_per_m2": 2.68, "shortest_distance_across_A": 2.05, "interface_dipole_eV": 0.98}, "standard_errors": {}, "definitions": {"electron_barrier_eV": "The substrate's conduction edge less the Fermi level.", "hole_barrier_eV": "The Fermi level less the substrate's valence edge.", "work_of_separation_J_per_m2": "The energy to part the interface into two relaxed slabs, with the film still strained.", "shortest_distance_across_A": "The shortest distance between an atom of the substrate and one of the film.", "interface_dipole_eV": "How far joining raises the film's levels against the substrate's, from where a common vacuum level puts them."}, "search": ["the learned potential PET-MAD, with D3's dispersion, relaxed 32 placings of 2 pairs of endings, and has a work of separation of 2.49 J/m² for this one", "PbTiO₃ ends, before relaxing and in one cell of its face, in TiO₂, PbO at 2.0 Å"], "other_endings": ["in the same DFT with PbTiO₃ ending in PbO, TiO₂ at 2.0 Å, which ranks 1.12 J/m² behind: electron barrier 0.83 eV, hole barrier 1.87 eV, dipole +1.81 eV and work of separation 1.56 J/m²"], "bonding": "shortest distance across 2.05 Å (Rh–O, the film's atom first); contacts within 1.17 times their covalent radii and 0.7 Å of both atoms' shortest: Rh–O 13.0 per nm² at 2.05 Å", "structure": {"cell_A": [[3.93, 0.0, 0.0], [0.0, 3.93, 0.0], [0.0, 0.0, 44.8]], "symbols": "Pb O Ti O O Pb O Ti O O Pb O Ti O O Pb O Ti O O Pb O Ti O O Rh Rh Rh Rh Rh Rh Rh Rh Rh Rh Rh Rh Rh Rh", "substrate_atoms": 25, "positions_from_the_learned_potential_A": [[0.44, 0.05, 7.16], [1.83, 1.96, 7.14], [2.09, 1.99, 9.02], [3.89, 1.93, 9.07], [1.84, 3.92, 9.03], [0.21, 0.03, 11.07], [1.88, 1.95, 11.04], [1.96, 1.96, 13.0], [0.0, 1.96, 13.0], [1.96, 0.0, 13.0], [0.0, 0.0, 14.97], [1.96, 1.96, 14.97], [1.96, 1.96, 16.93], [0.0, 1.96, 16.93], [1.96, 0.0, 16.93], [0.0, 0.0, 18.9], [1.96, 1.96, 18.9], [2.0, 1.9, 20.84], [3.91, 2.02, 20.86], [1.94, 0.03, 20.86], [0.06, 3.8, 22.79], [1.94, 2.03, 22.82], [1.97, 1.95, 24.79], [0.0, 1.98, 24.74], [1.96, 0.0, 24.74], [0.01, 1.96, 37.66], [0.0, 3.93, 35.94], [0.01, 1.96, 34.1], [0.01, 3.93, 32.27], [0.01, 1.96, 30.43], [0.0, 3.93, 28.6], [0.01, 1.97, 26.78], [1.97, 3.93, 37.66], [1.97, 1.96, 35.94], [1.97, 3.93, 34.1], [1.97, 1.96, 32.27], [1.97, 3.93, 30.43], [1.97, 1.96, 28.63], [1.97, 3.92, 26.78]], "relaxed_positions_A": [[0.44, 0.05, 7.16], [1.83, 1.96, 7.14], [2.09, 1.99, 9.02], [3.89, 1.93, 9.07], [1.84, 3.92, 9.03], [0.21, 0.03, 11.07], [1.88, 1.95, 11.04], [1.96, 1.96, 13.0], [0.0, 1.96, 13.0], [1.96, 0.0, 13.0], [0.0, 0.0, 14.97], [1.96, 1.96, 14.97], [1.96, 1.96, 16.93], [0.0, 1.96, 16.93], [1.96, 0.0, 16.93], [0.0, 0.0, 18.9], [1.96, 1.96, 18.9], [1.99, 1.92, 20.86], [3.91, 2.0, 20.86], [1.94, 0.02, 20.86], [0.05, 3.85, 22.81], [1.94, 2.0, 22.82], [1.97, 1.96, 24.78], [-0.0, 1.97, 24.74], [1.96, 0.0, 24.75], [0.0, 1.96, 37.65], [0.0, 3.92, 35.93], [0.0, 1.96, 34.09], [0.0, 3.93, 32.26], [0.0, 1.96, 30.42], [0.0, 3.93, 28.59], [0.01, 1.96, 26.79], [1.97, 3.92, 37.65], [1.97, 1.96, 35.93], [1.97, 3.93, 34.09], [1.97, 1.96, 32.26], [1.97, 3.93, 30.42], [1.97, 1.96, 28.63], [1.97, 3.92, 26.79]], "largest_force_eV_per_A": 0.008}, "run_times": ["structure search with the learned potential PET-MAD and D3 (39 atoms): 97 s on 16 vCPUs (Intel Xeon).", "r²SCAN+rVV10 potentials and edges of a bulk crystal in our DFT code (5 atoms): 7 s on 16 vCPUs (AMD EPYC).", "HSE06 band edges of a bulk crystal in our DFT code (5 atoms): 5 s on 16 vCPUs (AMD EPYC).", "r²SCAN+rVV10 relaxation of a slab in our DFT code, 5 runs (14 to 39 atoms): 18 to 111 s each on 16 vCPUs (AMD EPYC, Intel Xeon).", "r²SCAN+rVV10 single point of a slab in our DFT code, 5 runs (14 to 39 atoms): 9 to 130 s each on 16 vCPUs (AMD EPYC, Intel Xeon)."]}